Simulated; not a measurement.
{"what": "One Ar atom of 25 eV hits Si(111), with one CH₃ on each top Si atom, along the normal, as an ion from a plasma would", "aimed_at": "a point 0.1 Å from the highest Si atom", "series": "Other records change one of the energy, the projectile, the angle, the aim and the surface.", "method": "Born–Oppenheimer dynamics on r²SCAN forces from plane-wave PAW DFT in VASP, at a cutoff of 400 eV, with the PAW files Si_GW, H_GW, C_GW_new and Ar_GW, one k-point off Γ, Gaussian smearing of 0.08 eV and no dipole correction. Our script moved the atoms by velocity Verlet, with a varying time step. The slab was relaxed in r²SCAN, to forces of 0.01 eV/Å, and starts at rest, with no thermal or zero-point motion. The Ar arrives as a neutral atom with 25 eV far from the surface, and stands for an ion that has been neutralised on its way in. The atoms at the slab's back are on weak springs, with friction and a mass of at least 16 daltons, so that they take up the shock as a deep solid would. Atoms over 4.3 Å to the side of the first contact have a weaker friction, which takes up what would have spread sideways, unless the projectile has touched them or they're off their sites. Spin-polarised states are tried as atoms come loose. They're also tried every 70 steps while a bond is broken. If a trial's state is lower, and the atom or group that gains the moment is loose, that gets the difference back as motion, having been pulled back by too high a state. Otherwise the difference is lost. Whatever comes clear of the slab is taken out of the cell, and its energy is corrected for the rest of its way by calculating it and the slab apart. The run ends 60 fs after the last atom had 1 eV or was on its way out, or at a limit of time or steps. It goes on for up to 510 fs after the hardest collision while a halogen, or a projectile heavier than He, is driven in and most of the energy is potential, since it may then rebound. If a bond has changed, an atom other than H is over 2 Å from its place, or the slab has gained or lost an atom, it's then relaxed with its back held, which is a sudden quench.", "surface": "The slab was cut from the bulk crystal, with 3 bilayers and an H-capped back. The lowest bilayer and its H are held. For this impact it was thickened by 3.1 Å of its crystal. The cell is Si₇₂C₉H₃₆, over 115 Å², and 14.0 Å thick. Here only 27 atoms count as its back, and the rest are free.", "known_errors": "This is one trajectory, and no yield or mean. The first collision changes smoothly with the aim and the energy, but what leaves and what damage stays can change wholly with a shift of a few tenths of an Å, as a real surface's vibrations would bring. The surface is undamaged, where one under a plasma is soon disordered. The electrons stay in their ground state, so an ion's neutralisation energy and any heating of the electrons are left out. Along the part of its path that lies no more than 1 Å outside the slab, Lindhard and Scharff's formula puts the projectile's loss to them at 0.2 eV (under 1% of its energy), which is only a rough guide for so slow an atom. The usual cells' sizes and frictions were tested with the learned potential NEP89 and a ZBL repulsion, on 780 impacts of Ar at 25 to 75 eV on 13 surfaces, against cells of about 800 to 1,500 atoms, which for the amorphous ones were wider but no deeper. The projectile's fate was the same in 97%, and the energy that it kept differed by a mean 0.4% of the impact's. Where either cell lost an atom off its top, both lost as many in about 70%. The counts of broken bonds differed by 28% of their mean. This sort of impact hasn't been checked against measurements.", "doubts": ["Some of these results are doubtful; see the notes after them."], "depths": "Depths count down from the host's top, which is the highest atom of its own elements in the slab at rest, outside any loose molecule, and are negative above that. Bonds are judged by distance.", "first_atoms_near_the_line_of_flight_in_r²SCAN": [{"atom": "H", "depth_Å": -2.3, "off_the_line_by_Å": 0.96, "bonded_to": "1 C", "its_shortest_bond_Å": 1.1, "Bader_charge_e": 0.06}, {"atom": "H", "depth_Å": -2.3, "off_the_line_by_Å": 0.99, "bonded_to": "1 C", "its_shortest_bond_Å": 1.1, "Bader_charge_e": 0.05}, {"atom": "H", "depth_Å": -2.3, "off_the_line_by_Å": 1.12, "bonded_to": "1 C", "its_shortest_bond_Å": 1.1, "Bader_charge_e": 0.06}, {"atom": "C", "depth_Å": -1.9, "off_the_line_by_Å": 0.1, "bonded_to": "1 Si and 3 H", "its_shortest_bond_Å": 1.1, "Bader_charge_e": -0.82}], "outcome_in_r²SCAN": "The Ar is reflected, and keeps 0.30 eV (1.2% of its energy). Nothing else leaves within 366 fs. Once relaxed, atoms of the slab that have moved by over 1 Å: 1 Si, 1 C and 6 H (the deepest began level with the host's top), of which 2 took a like atom's place (2 with no change of bonds, as when a group turns). The furthest move is 5.29 Å. Bonds between its remaining atoms that are broken: 3 Si–Si, 1 Si–C and 1 C–H. New ones: 6 Si–Si, 2 Si–C and 1 Si–H (1.47 to 2.40 Å).", "the_trajectory_in_r²SCAN": {"fs": 366, "steps": 400, "the_projectile's_greatest_depth_Å": -2.61, "its_closest_approaches_Å": {"C": 1.7, "H": 1.84, "Si": 3.14}, "falls_to_a_lower_electronic_state": ["0.02 eV at 84 fs"], "what_came_clear": [{"what": "Ar", "through": "the top", "clear_after_fs": 280, "kinetic_energy_far_away_eV": 0.3, "degrees_from_the_normal": 20, "turned_by_degrees": 160, "cost_of_the_rest_of_its_way_when_taken_out_eV": 0.02}], "greatest_kinetic_energy_of_one_of_the_slab's_atoms_eV": {"Si": {"in_the_trajectory": 12.86, "from_a_head-on_collision_of_two_free_atoms": 24.24}, "C": {"in_the_trajectory": 3.93, "from_a_head-on_collision_of_two_free_atoms": 17.77}, "H": {"in_the_trajectory": 1.54, "from_a_head-on_collision_of_two_free_atoms": 2.4}}, "where_the_energy_is_at_the_end_eV": {"the_motion_of_all_that_left": 0.3, "the_motion_of_all_that_stayed": 4.41, "potential_energy": 10.15, "taken_up_by_friction": 10.25, "lost_in_changes_of_electronic_state": 0.01, "lost_by_the_total's_error": -0.12}, "some_steps": {"columns": ["fs", "the projectile's depth, Å", "its kinetic energy, eV", "its nearest atom, Å", "the slab's kinetic energy, eV", "the potential energy, eV"], "rows": [[1.2, -5.32, 25.01, "H 3.17", 0.0, -0.01], [7.1, -4.67, 24.75, "H 2.56", 0.0, 0.25], [13.1, -4.02, 22.38, "H 2.03", 0.18, 2.43], [19.8, -3.4, 13.17, "C 1.73", 3.49, 8.32], [31.5, -2.75, 2.32, "C 1.74", 11.38, 11.26], [72.1, -2.84, 0.4, "H 2.44", 13.71, 10.85], [112.8, -3.2, 0.32, "H 2.51", 7.41, 15.31], [153.6, -3.62, 0.31, "H 2.90", 4.61, 14.26], [194.1, -4.07, 0.32, "H 3.00", 3.92, 13.35], [234.5, -4.54, 0.33, "H 3.18", 3.58, 12.87], [275.1, -5.01, 0.32, "H 3.35", 4.97, 10.81], [315.1, null, null, null, 5.04, 10.09], [355.6, null, null, null, 4.58, 10.06]]}}, "the_hardest_collision": {"about": "The step with the greatest force on the projectile, before anything had left. Its potential energy counts from the slab at rest and the projectile far away, and is a single point in each method on r²SCAN's structures. ", "fs": 19.8, "depth_Å": -3.4, "nearest_atom": "C", "distance_Å": 1.73, "r²SCAN_force_eV_per_Å": 19.6, "the_projectile's_kinetic_energy_eV": 13.17, "potential_energy_eV": {"r²SCAN": 8.32, "r²SCAN+rVV10": 8.2, "PBEsol": 7.69, "RPBE": 8.49}, "the_methods'_spread": "0.80 eV, which is 3% of the impact's energy"}, "afterwards": {"about": "The slab was relaxed in r²SCAN to forces of 0.06 eV/Å, which can leave a few tenths of an eV of strain. The lasting energy is that of this slab, and of each atom or group that was taken out, relaxed and at rest, over the untouched slab's and the free projectile's. The other methods' are single points on r²SCAN's structures. One k-point couples the damage to its periodic images, so each method's value includes +0.11 eV, by which a shifted 2×2 mesh changes r²SCAN's on the same structures.", "lasting_energy_eV (negative is downhill)": {"r²SCAN": 6.19, "r²SCAN+rVV10": 6.14, "PBEsol": 5.2, "RPBE": 5.76}, "methods_on_its_sign": "they agree", "starting_places_with_no_like_atom_within_1_Å": "1 Si, 1 C and 5 H", "the_furthest_moves_of_over_1_Å": ["Si from -0.09 -0.03 0.00 to 1.07 0.63 -5.11", "H from 0.51 -0.85 2.30 to -0.11 -0.98 -0.82", "C from -0.09 -0.03 1.90 to -0.11 0.85 0.33", "H from -1.11 -0.14 2.30 to -0.12 -0.13 0.81", "H from 0.31 0.91 2.30 to -0.13 1.59 1.15", "H from -1.41 2.48 2.30 to -1.02 3.52 2.35", "H from 2.43 -4.18 2.30 to 2.74 -3.14 2.35", "H from 2.24 -2.42 2.30 to 1.20 -2.29 2.20"]}, "starting_structure": {"about": "36 atoms at and beneath the first contact, relaxed in r²SCAN. All places are in Cartesian Å, with x and y from the aim, and z from the host's top. The line of flight crosses x = y = 0 at z = 0.00.", "cell": [[5.766, 9.986, 0.0], [-11.531, 0.0, 0.0], [0.0, 0.0, 28.0]], "r²SCAN_gap_on_these_k-points_eV": 1.69, "atoms": ["H 0.51 -0.85 2.30", "H -1.41 2.48 2.30", "H -3.33 -0.85 2.30", "H 2.43 2.48 2.30", "H 0.81 -3.47 2.30", "H 0.31 0.91 2.30", "H -1.11 -0.14 2.30", "H 2.73 -0.14 2.30", "H -1.61 -2.42 2.30", "H 0.81 3.18 2.30", "H 2.24 -2.42 2.30", "H -3.53 0.91 2.30", "C -0.09 -0.03 1.90", "C 3.75 -0.03 1.90", "C 1.83 3.30 1.90", "C 1.83 -3.36 1.90", "C -2.02 3.30 1.90", "C -2.02 -3.36 1.90", "C -3.94 -0.03 1.90", "Si -0.09 -0.03 0.00", "Si 3.75 -0.03 0.00", "Si 1.83 3.29 0.00", "Si 1.83 -3.36 0.00", "Si -2.02 3.29 0.00", "Si -2.02 -3.36 0.00", "Si -3.94 -0.03 0.00", "Si 1.83 1.08 -0.79", "Si -0.09 -2.25 -0.79", "Si -2.02 1.08 -0.79", "Si 3.75 -2.25 -0.79", "Si -0.09 4.41 -0.79", "Si 1.83 1.08 -3.14", "Si -0.09 -2.25 -3.14", "Si -2.01 1.08 -3.14", "Si 1.83 -1.14 -3.92", "Si -0.09 2.19 -3.92"]}, "notes_on_the_results": {"doubts": ["The run reached its limit of steps at 366 fs, so more might yet have happened."]}, "run_times": ["r²SCAN relaxation in VASP (117 atoms): 355 s on 32 vCPUs (AMD EPYC).", "single points of a free atom or molecule in VASP, in several spin states (r²SCAN) (1 atoms): 32 s on 16 vCPUs (AMD EPYC).", "a leg of a r²SCAN trajectory in VASP, 3 runs (118 atoms): 3,759 to 7,337 s each on 32 vCPUs (AMD EPYC).", "single points in VASP (r²SCAN, r²SCAN+rVV10, PBEsol, RPBE), 3 runs (117 to 118 atoms): 208 to 449 s each on 32 vCPUs (AMD EPYC, Intel Xeon).", "single points of a free atom or molecule in VASP, in several spin states (r²SCAN, r²SCAN+rVV10, PBEsol, RPBE) (1 atoms): 54 s on 16 vCPUs (AMD EPYC).", "r²SCAN relaxation in VASP, after an impact (117 atoms): 704 s on 32 vCPUs (Intel Xeon).", "single point in VASP (r²SCAN), 2 runs (117 atoms): 132 to 137 s each on 32 vCPUs (Intel Xeon).", "r²SCAN single point in VASP, with Bader's charges by critic2 (117 atoms): 159 s on 32 vCPUs (AMD EPYC)."]}